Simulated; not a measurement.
{"formula": "LiPdGa", "space_group": "P-3m1", "property": "Bader charges", "method": {"name": "r²SCAN, with Bader's analysis of the density", "program": "our DFT code", "known_error": "In our tests on over 100 crystals, our DFT code's and VASP's mean charges of an element differed by 0.01 e in the median, and by about 0.3 e at most, in perchlorates, where our DFT code's match a calculation with all the electrons."}, "notes": ["A Bader charge is not an oxidation state: in a salt it's usually smaller, and in an alloy it also counts how the atoms share the space.", "Our own script averages the atoms' charges, and gives any maximum of the density on a bond between two like atoms of a non-metal or metalloid to those atoms.", "Electrons between the atoms, as in an electride, count as an atom's unless the density has a maximum there."], "structure": {"cell": {"a": 4.321, "c": 5.186}, "sites": [["Li", "1a", 0, 0, 0], ["Li", "1b", 0, 0, 0.5], ["Pd", "2d", "1/3", "2/3", 0.1847], ["Ga", "2d", "1/3", "2/3", 0.6867]], "relaxed_in": "r²SCAN", "starting_structure": "a guess, made by putting other elements into another crystal's structure, and relaxing or resizing it with learned potentials"}, "values": {"mean_charges_e": {"Li": 0.85, "Pd": -1.0, "Ga": 0.15}, "mean_basin_volumes_Å3": {"Li": 3.3, "Pd": 22.3, "Ga": 16.4}}, "ground_state": {"method": "r²SCAN", "program": "our DFT code", "energy_above_hull_meV_per_atom": 0, "magnetic_order": "none"}, "run_times": {"this_property": ["Our DFT code, r²SCAN single point with Bader charges (6 atoms, 1,152 k-points): 20 s on 4 vCPUs (Intel Xeon)."]}}